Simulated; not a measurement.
{"series": "Adsorption of water and the alcohols, ROH, on fluorinated β-Ga₂O₃(010), with 2.9 terminal F and 8.7 bridging F per nm²", "what_changes": "the group R", "about": "These values are gathered from the members' own records, and the series may have further members that aren't given here. A pair of members is compared in the methods that have both. The methods disagree on it if two put it in opposite orders, each by more than any stated margin, and it's otherwise too close to tell if one is within that margin. Signs are counted likewise. A percentage is null where the mean size is within the margin. Agreement between methods doesn't show that they're right.", "quantities": [{"quantity": "adsorption energy, in eV", "methods_and_checks": ["Plane-wave PAW DFT, with one adsorbate in a periodic slab's cell. A learned potential proposed the poses, r²SCAN+rVV10 relaxed the best, and the other functionals took its lowest structure, which they relaxed again on metals and left as it was elsewhere, so another form may be lower in them. Each value is for the lowest structure found in which the adsorbate stays whole, counted from the clean slab and the free adsorbate, and is negative for binding. A member that reacted in every start, or in effect in its lowest structure, is missing. Reactions weren't searched for and no barrier was calculated, so a member with no remark on a lower product may be only metastable too. Members can also differ in their cell, as each one's coverage shows, and unlike surfaces in their slab's thickness and in how fully they're ended."], "members": [{"member": "H2O", "note": "0.7 per nm²; O bonded to the surface's Ga at 1.95 Å, hydrogen-bonded; counted from a metastable form of the clean slab; its class is unchecked against measurements", "r²SCAN+rVV10": -1.72, "rev-vdW-DF2": -1.48, "RPBE-D3": -1.25, "HSE06-D3": -1.58, "ωB97M-V": -1.61}, {"member": "MeOH", "note": "0.7 per nm²; O bonded to the surface's Ga at 1.96 Å, hydrogen-bonded; counted from a metastable form of the clean slab; its class is unchecked against measurements", "r²SCAN+rVV10": -1.85, "rev-vdW-DF2": -1.61, "RPBE-D3": -1.37, "HSE06-D3": -1.7, "ωB97M-V": -1.77}, {"member": "EtOH", "note": "0.7 per nm²; O bonded to the surface's Ga at 1.95 Å, hydrogen-bonded; counted from a metastable form of the clean slab; its class is unchecked against measurements", "r²SCAN+rVV10": -1.95, "rev-vdW-DF2": -1.69, "RPBE-D3": -1.47, "HSE06-D3": -1.81, "ωB97M-V": -1.88}, {"member": "iPrOH", "note": "0.7 per nm²; O bonded to the surface's Ga at 1.89 Å, hydrogen-bonded, with 1 Ga–F bond of the slab opened; counted from a metastable form of the clean slab; its class is unchecked against measurements", "r²SCAN+rVV10": -2.03, "rev-vdW-DF2": -1.78, "RPBE-D3": -1.51, "HSE06-D3": -1.89, "ωB97M-V": -1.95}], "agreement": {"margin": 0.05, "all methods": {"on_each_member's_sign": {"agree": 4, "disagree": 0}, "on_each_pair's_order": {"agree": 5, "disagree": 0, "too_close_to_tell": 1}}, "rev-vdW-DF2 against r²SCAN+rVV10": {"on_each_member's_sign": {"agree": 4, "disagree": 0}, "on_each_pair's_order": {"agree": 6, "disagree": 0}, "mean_difference": 0.247, "mean_absolute_difference_as_percent_of_the_mean_size": 13.1, "mean_absolute_difference_in_changes_between_members_as_percent_of_their_mean_size": 6.8}, "RPBE-D3 against r²SCAN+rVV10": {"on_each_member's_sign": {"agree": 4, "disagree": 0}, "on_each_pair's_order": {"agree": 5, "disagree": 0, "too_close_to_tell": 1}, "mean_difference": 0.487, "mean_absolute_difference_as_percent_of_the_mean_size": 25.8, "mean_absolute_difference_in_changes_between_members_as_percent_of_their_mean_size": 14.6}, "HSE06-D3 against r²SCAN+rVV10": {"on_each_member's_sign": {"agree": 4, "disagree": 0}, "on_each_pair's_order": {"agree": 6, "disagree": 0}, "mean_difference": 0.142, "mean_absolute_difference_as_percent_of_the_mean_size": 7.5, "mean_absolute_difference_in_changes_between_members_as_percent_of_their_mean_size": 2.9}, "ωB97M-V against r²SCAN+rVV10": {"on_each_member's_sign": {"agree": 4, "disagree": 0}, "on_each_pair's_order": {"agree": 6, "disagree": 0}, "mean_difference": 0.085, "mean_absolute_difference_as_percent_of_the_mean_size": 4.5, "mean_absolute_difference_in_changes_between_members_as_percent_of_their_mean_size": 11.7}}}]}